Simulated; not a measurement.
{"series": "Adsorption of fluorinating gases on bare C54-TiSi₂(001)", "what_changes": "the gas", "about": "These values are gathered from the members' own records, and the series may have further members that aren't given here. A pair of members is compared in the methods that have both. The methods disagree on it if two put it in opposite orders, each by more than any stated margin, and it's otherwise too close to tell if one is within that margin. Signs are counted likewise. A percentage is null where the mean size is within the margin. Agreement between methods doesn't show that they're right.", "quantities": [{"quantity": "adsorption energy, in eV", "methods_and_checks": ["Plane-wave PAW DFT, with one adsorbate in a periodic slab's cell. A learned potential proposed the poses, r²SCAN+rVV10 relaxed the best, and the other functionals took its lowest structure, which they relaxed again on metals and left as it was elsewhere, so another form may be lower in them. Each value is for the lowest structure found in which the adsorbate stays whole, counted from the clean slab and the free adsorbate, and is negative for binding. A member that reacted in every start, or in effect in its lowest structure, is missing. Reactions weren't searched for and no barrier was calculated, so a member with no remark on a lower product may be only metastable too. Members can also differ in their cell, as each one's coverage shows, and unlike surfaces in their slab's thickness and in how fully they're ended."], "members": [{"member": "HF", "note": "0.6 per nm²; F bonded to the surface's Ti at 2.19 Å; counted from a metastable form of the clean slab; its class is unchecked against measurements", "r²SCAN+rVV10": -0.73, "rev-vdW-DF2": -0.64, "optB88-vdW": -0.71, "RPBE": -0.36}, {"member": "NF3", "note": "0.6 per nm²; N bonded to the surface's Ti at 2.37 Å; counted from a metastable form of the clean slab; the search also met a lower product of a reaction, at -13.49 eV in r²SCAN+rVV10; its class is unchecked against measurements; its own record has a doubt", "r²SCAN+rVV10": -0.57}]}]}